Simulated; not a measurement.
{"series": "Adsorption of butanal on metals with adsorbed O", "what_changes": "the metal, with its usual cover of O", "about": "These values are gathered from the members' own records, and the series may have further members that aren't given here. A pair of members is compared in the methods that have both. The methods disagree on it if two put it in opposite orders, each by more than any stated margin, and it's otherwise too close to tell if one is within that margin. Signs are counted likewise. A percentage is null where the mean size is within the margin. Agreement between methods doesn't show that they're right.", "quantities": [{"quantity": "adsorption energy, in eV", "methods_and_checks": ["Plane-wave PAW DFT, with one adsorbate in a periodic slab's cell. A learned potential proposed the poses, r²SCAN+rVV10 relaxed the best, and the other functionals took its lowest structure, which they relaxed again on metals and left as it was elsewhere, so another form may be lower in them. Each value is for the lowest structure found in which the adsorbate stays whole, counted from the clean slab and the free adsorbate, and is negative for binding. A member that reacted in every start, or in effect in its lowest structure, is missing. Reactions weren't searched for and no barrier was calculated, so a member with no remark on a lower product may be only metastable too. Members can also differ in their cell, as each one's coverage shows, and unlike surfaces in their slab's thickness and in how fully they're ended."], "members": [{"member": "Mo(110), with half a layer of O in threefold hollows (2×1)", "note": "0.9 per nm²; O bonded to the surface's Mo at 2.06 Å; its class is unchecked against measurements", "r²SCAN+rVV10": -1.69, "rev-vdW-DF2": -1.45, "vdW-DF2": -0.78}, {"member": "Ru(0001), with a quarter layer of O in hcp hollows (2×2)", "note": "1.0 per nm²; C bonded to the surface's Ru at 2.14 Å; its class is unchecked against measurements", "r²SCAN+rVV10": -1.43, "rev-vdW-DF2": -1.17, "vdW-DF2": -0.37}, {"member": "W(110), with half a layer of O in threefold hollows (2×1)", "note": "0.9 per nm²; O bonded to the surface's W at 2.06 Å; its class is unchecked against measurements", "r²SCAN+rVV10": -1.87, "rev-vdW-DF2": -1.64, "vdW-DF2": -1.01}], "agreement": {"margin": 0.05, "all methods": {"on_each_member's_sign": {"agree": 3, "disagree": 0}, "on_each_pair's_order": {"agree": 3, "disagree": 0}}, "rev-vdW-DF2 against r²SCAN+rVV10": {"on_each_member's_sign": {"agree": 3, "disagree": 0}, "on_each_pair's_order": {"agree": 3, "disagree": 0}, "mean_difference": 0.243, "mean_absolute_difference_as_percent_of_the_mean_size": 14.6, "mean_absolute_difference_in_changes_between_members_as_percent_of_their_mean_size": 6.8}, "vdW-DF2 against r²SCAN+rVV10": {"on_each_member's_sign": {"agree": 3, "disagree": 0}, "on_each_pair's_order": {"agree": 3, "disagree": 0}, "mean_difference": 0.943, "mean_absolute_difference_as_percent_of_the_mean_size": 56.7, "mean_absolute_difference_in_changes_between_members_as_percent_of_their_mean_size": 45.5}}}]}